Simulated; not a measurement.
{"series": "Paramagnetic pairs with F on a site of O in monoclinic ZrO₂, at the charge +1", "what_changes": "its partner (a small v is a vacancy)", "about": "These values are gathered from the members' own records, and the series may have further members that aren't given here. A pair of members is compared in the methods that have both. The methods disagree on it if two put it in opposite orders, each by more than any stated margin, and it's otherwise too close to tell if one is within that margin. Signs are counted likewise. A percentage is null where the mean size is within the margin. Agreement between methods doesn't show that they're right.", "quantities": [{"quantity": "the principal hyperfine coupling of ¹⁷O, for the shell and along the axis where it's largest in HSE06, in MHz", "methods_and_checks": ["These are calculated by DFT in VASP, in HSE06, a dielectric-dependent PBE0, r²SCAN and PBEsol, all at HSE06's static structure, with no spin–orbit coupling. Even in the hybrids, a small isotropic part can be off by tens of per cent or more for that reason, as each record's tests on radicals show. Each cell has one k-point. For the same spin density a coupling goes as 1/S. Against measured couplings, HSE06's median error in size was 7% for nuclei other than transition-metal guests' own, which passed our check, and 39% for those, which missed it: d³ and d⁵ ions were too small, and the d⁷ and d⁸ ions of Co, Ni and Cu too large."], "members": [{"member": "Al_Zr, S = 1/2", "note": "on site 2 of O's 2 kinds (3 Zr at a mean 2.09 Å in the crystal); a small coupling of Zr is rough; perhaps not the lowest state", "HSE06": -278.0, "DD-PBE0": -266.0, "r²SCAN": -289.0, "PBEsol": -191.0}, {"member": "Cl_O, S = 1/2", "note": "on site 2 of O's 2 kinds (3 Zr at a mean 2.09 Å in the crystal) and site 2 of O's 2 kinds (3 Zr at a mean 2.09 Å in the crystal); a small coupling of Zr is rough; the PAW file's error in its metal's a is large", "HSE06": -14.3, "DD-PBE0": -14.1, "r²SCAN": -17.9, "PBEsol": -11.3}, {"member": "F_O, S = 1/2", "note": "on site 2 of O's 2 kinds (3 Zr at a mean 2.09 Å in the crystal) and site 2 of O's 2 kinds (3 Zr at a mean 2.09 Å in the crystal); a small coupling of Zr is rough; the PAW file's error in its metal's a is large", "HSE06": -13.8, "DD-PBE0": -13.7, "r²SCAN": -17.7, "PBEsol": -10.6}, {"member": "F_i, S = 1/2", "note": "on site 2 of O's 2 kinds (3 Zr at a mean 2.09 Å in the crystal); a small coupling of Zr is rough", "HSE06": -294.0, "DD-PBE0": -285.0, "r²SCAN": -324.0, "PBEsol": -222.0}, {"member": "Ga_Zr, S = 1/2", "note": "on site 2 of O's 2 kinds (3 Zr at a mean 2.09 Å in the crystal); a small coupling of Zr is rough; perhaps not the lowest state", "HSE06": -310.0, "DD-PBE0": -301.0, "r²SCAN": -336.0, "PBEsol": -204.0}, {"member": "H_i, S = 1/2", "note": "on site 2 of O's 2 kinds (3 Zr at a mean 2.09 Å in the crystal); a small coupling of Zr is rough; the PAW file's error in its metal's a is large; never the lowest charge", "HSE06": -14.9, "DD-PBE0": -14.7, "r²SCAN": -19.5, "PBEsol": -11.5}, {"member": "La_Zr, S = 1/2", "note": "on site 2 of O's 2 kinds (3 Zr at a mean 2.09 Å in the crystal); a small coupling of Zr is rough; perhaps not the lowest state", "HSE06": -221.0, "DD-PBE0": -214.0, "r²SCAN": -231.0, "PBEsol": -174.0}, {"member": "N_O, S = 1/2", "note": "on site 2 of O's 2 kinds (3 Zr at a mean 2.09 Å in the crystal) and site 2 of O's 2 kinds (3 Zr at a mean 2.09 Å in the crystal); a small coupling of Zr is rough; never the lowest charge", "HSE06": -27.0, "DD-PBE0": -27.1, "r²SCAN": -30.8, "PBEsol": -29.1}, {"member": "Nb_Zr, S = 1/2", "note": "on site 2 of O's 2 kinds (3 Zr at a mean 2.09 Å in the crystal); a small coupling of Zr is rough; the PAW file's error in its metal's a is large", "HSE06": -8.75, "DD-PBE0": -8.8, "r²SCAN": -12.0, "PBEsol": -8.53}, {"member": "Sc_Zr, S = 1/2", "note": "on site 2 of O's 2 kinds (3 Zr at a mean 2.09 Å in the crystal); a small coupling of Zr is rough", "HSE06": -290.0, "DD-PBE0": -279.0, "r²SCAN": -294.0, "PBEsol": -163.0}, {"member": "Y_Zr, S = 1/2", "note": "on site 2 of O's 2 kinds (3 Zr at a mean 2.09 Å in the crystal); a small coupling of Zr is rough", "HSE06": -282.0, "DD-PBE0": -270.0, "r²SCAN": -283.0, "PBEsol": -160.0}], "agreement": {"margin": 1.0, "all methods": {"on_each_member's_sign": {"agree": 11, "disagree": 0}, "on_each_pair's_order": {"agree": 47, "disagree": 5, "too_close_to_tell": 3}}, "DD-PBE0 against HSE06": {"on_each_member's_sign": {"agree": 11, "disagree": 0}, "on_each_pair's_order": {"agree": 52, "disagree": 0, "too_close_to_tell": 3}, "mean_difference": 5.49, "mean_absolute_difference_as_percent_of_the_mean_size": 3.5, "mean_absolute_difference_in_changes_between_members_as_percent_of_their_mean_size": 4.0}, "r²SCAN against HSE06": {"on_each_member's_sign": {"agree": 11, "disagree": 0}, "on_each_pair's_order": {"agree": 52, "disagree": 1, "too_close_to_tell": 2}, "mean_difference": -9.2, "mean_absolute_difference_as_percent_of_the_mean_size": 5.8, "mean_absolute_difference_in_changes_between_members_as_percent_of_their_mean_size": 6.4}, "PBEsol against HSE06": {"on_each_member's_sign": {"agree": 11, "disagree": 0}, "on_each_pair's_order": {"agree": 47, "disagree": 5, "too_close_to_tell": 3}, "mean_difference": 51.7, "mean_absolute_difference_as_percent_of_the_mean_size": 32.7, "mean_absolute_difference_in_changes_between_members_as_percent_of_their_mean_size": 39.6}}}, {"quantity": "the principal hyperfine coupling of ⁹¹Zr, for the shell and along the axis where it's largest in HSE06, in MHz", "methods_and_checks": ["These are calculated by DFT in VASP, in HSE06, a dielectric-dependent PBE0, r²SCAN and PBEsol, all at HSE06's static structure, with no spin–orbit coupling. Even in the hybrids, a small isotropic part can be off by tens of per cent or more for that reason, as each record's tests on radicals show. Each cell has one k-point. For the same spin density a coupling goes as 1/S. Against measured couplings, HSE06's median error in size was 7% for nuclei other than transition-metal guests' own, which passed our check, and 39% for those, which missed it: d³ and d⁵ ions were too small, and the d⁷ and d⁸ ions of Co, Ni and Cu too large."], "members": [{"member": "Al_Zr, S = 1/2", "note": "on site 2 of O's 2 kinds (3 Zr at a mean 2.09 Å in the crystal); a small coupling of Zr is rough; perhaps not the lowest state", "HSE06": 14.9, "DD-PBE0": 14.0, "r²SCAN": 13.3, "PBEsol": 11.6}, {"member": "Cl_O, S = 1/2", "note": "on site 2 of O's 2 kinds (3 Zr at a mean 2.09 Å in the crystal) and site 2 of O's 2 kinds (3 Zr at a mean 2.09 Å in the crystal); a small coupling of Zr is rough; the PAW file's error in its metal's a is large", "HSE06": 118.0, "DD-PBE0": 120.0, "r²SCAN": 97.0, "PBEsol": 72.7}, {"member": "F_O, S = 1/2", "note": "on site 2 of O's 2 kinds (3 Zr at a mean 2.09 Å in the crystal) and site 2 of O's 2 kinds (3 Zr at a mean 2.09 Å in the crystal); a small coupling of Zr is rough; the PAW file's error in its metal's a is large", "HSE06": 111.0, "DD-PBE0": 118.0, "r²SCAN": 92.6, "PBEsol": 67.1}, {"member": "F_i, S = 1/2", "note": "on site 2 of O's 2 kinds (3 Zr at a mean 2.09 Å in the crystal); a small coupling of Zr is rough", "HSE06": 11.8, "DD-PBE0": 10.2, "r²SCAN": 10.8, "PBEsol": 8.97}, {"member": "Ga_Zr, S = 1/2", "note": "on site 2 of O's 2 kinds (3 Zr at a mean 2.09 Å in the crystal); a small coupling of Zr is rough; perhaps not the lowest state", "HSE06": 9.4, "DD-PBE0": 8.54, "r²SCAN": 8.54, "PBEsol": 6.22}, {"member": "H_i, S = 1/2", "note": "on site 2 of O's 2 kinds (3 Zr at a mean 2.09 Å in the crystal); a small coupling of Zr is rough; the PAW file's error in its metal's a is large; never the lowest charge", "HSE06": 88.5, "DD-PBE0": 94.3, "r²SCAN": 71.2, "PBEsol": 53.8}, {"member": "La_Zr, S = 1/2", "note": "on site 2 of O's 2 kinds (3 Zr at a mean 2.09 Å in the crystal); a small coupling of Zr is rough; perhaps not the lowest state", "HSE06": 18.4, "DD-PBE0": 16.1, "r²SCAN": 13.9, "PBEsol": 11.8}, {"member": "N_O, S = 1/2", "note": "on site 2 of O's 2 kinds (3 Zr at a mean 2.09 Å in the crystal) and site 2 of O's 2 kinds (3 Zr at a mean 2.09 Å in the crystal); a small coupling of Zr is rough; never the lowest charge", "HSE06": 16.4, "DD-PBE0": 15.4, "r²SCAN": 16.3, "PBEsol": 13.8}, {"member": "Nb_Zr, S = 1/2", "note": "on site 2 of O's 2 kinds (3 Zr at a mean 2.09 Å in the crystal); a small coupling of Zr is rough; the PAW file's error in its metal's a is large", "HSE06": -11.8, "DD-PBE0": -12.3, "r²SCAN": -10.9, "PBEsol": -15.0}, {"member": "Sc_Zr, S = 1/2", "note": "on site 2 of O's 2 kinds (3 Zr at a mean 2.09 Å in the crystal); a small coupling of Zr is rough", "HSE06": 11.7, "DD-PBE0": 11.0, "r²SCAN": 10.5, "PBEsol": 7.82}, {"member": "Y_Zr, S = 1/2", "note": "on site 2 of O's 2 kinds (3 Zr at a mean 2.09 Å in the crystal); a small coupling of Zr is rough", "HSE06": 12.2, "DD-PBE0": 11.2, "r²SCAN": 11.2, "PBEsol": 8.51}], "agreement": {"margin": 1.0, "all methods": {"on_each_member's_sign": {"agree": 11, "disagree": 0}, "on_each_pair's_order": {"agree": 50, "disagree": 1, "too_close_to_tell": 4}}, "DD-PBE0 against HSE06": {"on_each_member's_sign": {"agree": 11, "disagree": 0}, "on_each_pair's_order": {"agree": 51, "disagree": 0, "too_close_to_tell": 4}, "mean_difference": 0.54, "mean_absolute_difference_as_percent_of_the_mean_size": 5.6, "mean_absolute_difference_in_changes_between_members_as_percent_of_their_mean_size": 6.6}, "r²SCAN against HSE06": {"on_each_member's_sign": {"agree": 11, "disagree": 0}, "on_each_pair's_order": {"agree": 50, "disagree": 1, "too_close_to_tell": 4}, "mean_difference": -6.01, "mean_absolute_difference_as_percent_of_the_mean_size": 16.0, "mean_absolute_difference_in_changes_between_members_as_percent_of_their_mean_size": 18.4}, "PBEsol against HSE06": {"on_each_member's_sign": {"agree": 11, "disagree": 0}, "on_each_pair's_order": {"agree": 50, "disagree": 1, "too_close_to_tell": 4}, "mean_difference": -13.9, "mean_absolute_difference_as_percent_of_the_mean_size": 36.1, "mean_absolute_difference_in_changes_between_members_as_percent_of_their_mean_size": 36.8}}}]}